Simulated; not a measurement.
{"property": "wetting of a surface by a metal: the energies of its first pseudomorphic layers", "metal": "Re", "substrate": "Nb(110)", "series": ["Whole layers on Nb(110), by the metal", "Whole layers of Re, by the substrate"], "slab": "The slab was cut from the bulk crystal, and its lowest 2 atoms are held. Its cell has 8 atoms.", "method": "Plane-wave PAW DFT, with a dipole correction, a 17×15 k-mesh and 0.15 eV of Gaussian smearing, from which the energies are extrapolated to none. r²SCAN+rVV10 (cutoff 450 eV) chose the structures. PBEsol (420 eV), rev-vdW-DF2 (420 eV) and RPBE (420 eV) relaxed those again wherever they give a value, with no wider search. Each of these has its own lattice constant. In the DFT code each final energy had a search for lower electronic states with collinear spins, which doesn't try every magnetic order. There is no spin–orbit, zero-point or thermal term, and no vibrations were calculated. The free atom is in each method's lowest state, which needn't be the real atom's.", "search": "Each layer has one atom in the face's smallest cell. It was relaxed from each deep hollow of the best stack so far. Each method then relaxed the best again from a shifted start with no symmetry, while the other places may be saddles. The buried layer began as the first, with its atom and the substrate's top one swapped. The face's smallest cell allows nothing with a longer period, such as a slightly denser or looser layer, a dislocation, a ripple, or an alloy or antiferromagnetic order within a layer, any of which could lie lower. The clean face is unreconstructed too, which favours wetting where the real one reconstructs.", "definitions": "A layer's energy is the best stack's with it less the best without it, for each atom, over the unstrained bulk metal. If the first is negative, a whole layer is lower than large islands on this bare surface, so the metal wets it in equilibrium. If it's positive, this pseudomorphic layer alone doesn't wet.", "known_errors": "This method missed our own mark against measurements. In r²SCAN+rVV10 the first layer's sign gave the observed growth in 29 of 35 pairs, and wrongly said 'wets' in 1 and 'does not wet' in 5, while guessing that metals alone are wetted gets 29. Most of the latter misses are cobalt's. Real growth needn't be in equilibrium, and no nitride or carbide was among those pairs. On twelve of their own faces, metals' layers, which should be zero, were within 0.04 eV of it (about 1% of their cohesive energies). The smallest cell can hold a layer that isn't stable. Growing a stack layer by layer can miss a lower one. ", "layers'_energies_over_the_bulk_metal_eV": {"layer 1": {"r²SCAN+rVV10": 0.33, "PBEsol": 0.35, "rev-vdW-DF2": 0.3, "RPBE": 0.26}, "layer 2": {"r²SCAN+rVV10": 0.62, "PBEsol": 0.59, "rev-vdW-DF2": 0.58, "RPBE": 0.59}, "layer 3": {"r²SCAN+rVV10": 0.15, "PBEsol": 0.18, "rev-vdW-DF2": 0.17, "RPBE": 0.17}}, "agreement_on_the_sign": {"layer 1": "all 4 methods agree", "layer 2": "all 4 methods agree", "layer 3": "all 4 methods agree"}, "first_layer's_change_of_the_surface_energy_J_per_m2": {"r²SCAN+rVV10": 0.68, "PBEsol": 0.73, "rev-vdW-DF2": 0.63, "RPBE": 0.54}, "first_layer's_binding_against_free_atoms_eV": {"r²SCAN+rVV10": 7.64, "PBEsol": 8.44, "rev-vdW-DF2": 7.78, "RPBE": 6.78}, "first_layer_buried_under_the_substrate's_top_layer_over_lying_on_it_eV": {"r²SCAN+rVV10": -0.57, "PBEsol": -0.51, "rev-vdW-DF2": -0.47, "RPBE": -0.44}, "free_atom's_unpaired_electrons": {"r²SCAN+rVV10": 5.0, "PBEsol": 5.0, "rev-vdW-DF2": 5.0, "RPBE": 5.0}, "bulk_metal_cohesive_energy_eV": {"r²SCAN+rVV10": 7.96, "PBEsol": 8.79, "rev-vdW-DF2": 8.08, "RPBE": 7.04}, "in_r²SCAN+rVV10": {"surface_cell_ang": [[2.852, 0.0], [1.902, 2.689]], "bulk_metal": "hcp, with a = 2.752 Å and c = 4.453 Å", "principal_strains_of_the_layers_percent": {"against its own hcp (0001)": [19.7, -2.3], "against bcc (110) at the same volume per atom": [7.0, 7.0]}, "clean_slab": {"work_function_eV": 4.68}, "with 1 layer": {"neighbours_beneath_from_the_first_layer_up": ["2 Nb at 2.59 Å, and straight above Nb at a depth of 4.39 Å"], "bader_charges_from_the_first_layer_up_e": [-0.5], "Hirshfeld_moments_from_the_first_layer_up_muB": [0.0], "top_layer's_d_band_centre_within_-10_to_8_eV_of_the_Fermi_level_eV": -0.56, "work_function_eV": 4.64, "atoms_ang": ["Nb 0.000 0.000 2.000", "Nb 0.951 1.345 4.329", "Nb 0.000 0.002 6.652", "Nb 0.951 1.351 8.973", "Nb 0.001 0.009 11.309", "Nb 0.952 1.356 13.629", "Nb 0.003 0.012 15.938", "Nb 0.955 1.357 18.335", "Re 1.906 2.701 20.331"]}, "with 2 layers": {"neighbours_beneath_from_the_first_layer_up": ["2 Nb at 2.74 Å and 1 Nb at 3.19 Å, and straight above Nb at a depth of 4.51 Å", "2 Re at 2.59 Å and 1 Re at 2.67 Å"], "bader_charges_from_the_first_layer_up_e": [-0.29, -0.08], "Hirshfeld_moments_from_the_first_layer_up_muB": [0.0, 0.0], "top_layer's_d_band_centre_within_-10_to_8_eV_of_the_Fermi_level_eV": -0.63, "work_function_eV": 4.8, "atoms_ang": ["Nb 0.000 0.000 2.000", "Nb 0.951 1.345 4.329", "Nb 0.002 0.002 6.651", "Nb 0.954 1.352 8.976", "Nb 0.009 0.011 11.307", "Nb 0.970 1.355 13.632", "Nb 0.036 0.002 15.957", "Nb 1.001 1.338 18.277", "Re 1.961 2.675 20.467", "Re 3.313 3.736 22.398"]}, "with 3 layers": {"neighbours_beneath_from_the_first_layer_up": ["2 Nb at 2.72 Å and 1 Nb at 3.15 Å, and straight above Nb at a depth of 4.51 Å", "2 Re at 2.63 Å and 1 Re at 3.08 Å, and straight above Nb at a depth of 4.22 Å", "1 Re at 2.54 Å and 2 Re at 2.63 Å"], "bader_charges_from_the_first_layer_up_e": [-0.45, 0.13, -0.1], "Hirshfeld_moments_from_the_first_layer_up_muB": [0.0, 0.0, 0.0], "top_layer's_d_band_centre_within_-10_to_8_eV_of_the_Fermi_level_eV": -0.67, "work_function_eV": 4.74, "atoms_ang": ["Nb 0.000 0.000 2.000", "Nb 0.951 1.345 4.329", "Nb 0.001 -0.001 6.651", "Nb 0.953 1.341 8.981", "Nb 0.004 -0.007 11.308", "Nb 0.955 1.335 13.636", "Nb 0.000 -0.010 15.956", "Nb 0.927 1.350 18.302", "Re 1.840 2.720 20.467", "Re 2.758 4.087 22.523", "Re 4.265 5.038 24.462"]}, "with the buried layer": {"top_atoms_ang": ["Nb 0.953 1.346 13.624", "Nb 0.001 0.001 15.958", "Re 0.952 1.346 18.117", "Nb 1.903 2.692 20.195"]}}, "run_times": ["r²SCAN+rVV10 relaxation of a bulk metal in the DFT code, 2 runs (1 to 2 atoms): 10 to 15 s each on 8 vCPUs (AMD EPYC).", "r²SCAN+rVV10 relaxation of a clean slab (8 atoms): 112 s on 16 vCPUs (AMD EPYC).", "r²SCAN+rVV10 relaxation of whole layers, with the search for lower states, in the DFT code, 9 runs (9 to 11 atoms): 349 to 813 s each on 8 vCPUs (AMD EPYC, Intel Xeon).", "r²SCAN+rVV10 relaxation of whole layers from a shifted start, with no symmetry, in the DFT code, 4 runs (9 to 11 atoms): 76 to 292 s each on 8 vCPUs (AMD EPYC).", "PBEsol relaxation of a bulk metal in the DFT code, 2 runs (1 to 2 atoms): 8 to 9 s each on 8 vCPUs (AMD EPYC).", "PBEsol relaxation of a clean slab (8 atoms): 14 s on 16 vCPUs (AMD EPYC).", "PBEsol relaxation of whole layers, with the search for lower states, in the DFT code, 4 runs (9 to 11 atoms): 155 to 248 s each on 8 vCPUs (AMD EPYC).", "PBEsol relaxation of whole layers from a shifted start, with no symmetry, in the DFT code, 4 runs (9 to 11 atoms): 83 to 213 s each on 8 vCPUs (AMD EPYC).", "rev-vdW-DF2 relaxation of a bulk metal in the DFT code, 2 runs (1 to 2 atoms): 9 to 11 s each on 8 vCPUs (AMD EPYC).", "rev-vdW-DF2 relaxation of a clean slab (8 atoms): 19 s on 16 vCPUs (AMD EPYC).", "rev-vdW-DF2 relaxation of whole layers, with the search for lower states, in the DFT code, 4 runs (9 to 11 atoms): 148 to 302 s each on 8 vCPUs (AMD EPYC).", "rev-vdW-DF2 relaxation of whole layers from a shifted start, with no symmetry, in the DFT code, 4 runs (9 to 11 atoms): 71 to 129 s each on 8 vCPUs (AMD EPYC).", "RPBE relaxation of a bulk metal in the DFT code, 2 runs (1 to 2 atoms): 8 s each on 8 vCPUs (AMD EPYC).", "RPBE relaxation of a clean slab (8 atoms): 16 s on 16 vCPUs (AMD EPYC).", "RPBE relaxation of whole layers, with the search for lower states, in the DFT code, 4 runs (9 to 11 atoms): 144 to 208 s each on 8 vCPUs (AMD EPYC).", "RPBE relaxation of whole layers from a shifted start, with no symmetry, in the DFT code, 4 runs (9 to 11 atoms): 70 to 124 s each on 8 vCPUs (AMD EPYC).", "r²SCAN+rVV10 single point of a clean slab, with the search for lower states, in the DFT code (8 atoms): 85 s on 16 vCPUs (AMD EPYC).", "r²SCAN+rVV10 states of a free atom in the DFT code (1 atoms): 34 s on 8 vCPUs (AMD EPYC).", "PBEsol single point of a clean slab, with the search for lower states, in the DFT code (8 atoms): 44 s on 16 vCPUs (AMD EPYC).", "PBEsol states of a free atom in the DFT code (1 atoms): 11 s on 8 vCPUs (AMD EPYC).", "rev-vdW-DF2 single point of a clean slab, with the search for lower states, in the DFT code (8 atoms): 45 s on 16 vCPUs (AMD EPYC).", "rev-vdW-DF2 states of a free atom in the DFT code (1 atoms): 17 s on 8 vCPUs (AMD EPYC).", "RPBE single point of a clean slab, with the search for lower states, in the DFT code (8 atoms): 42 s on 16 vCPUs (AMD EPYC).", "RPBE states of a free atom in the DFT code (1 atoms): 10 s on 8 vCPUs (AMD EPYC)."]}